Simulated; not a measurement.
{"property": "nucleation of a metal on a surface: a small cluster, flat against heaped", "metal": "Zn", "atoms": 4, "substrate": "bare TiC(100)", "series": ["Zn clusters on bare TiC(100), by the number of atoms", "Clusters of 4 atoms on bare TiC(100), by the metal", "Clusters of 4 Zn atoms, by the substrate"], "slab": "The slab was cut from the bulk crystal, with 4 atomic layers. The lowest 2 are held at the bulk's places. Its cell has 104 atoms. ", "method": "Plane-wave PAW DFT, with a dipole correction, a 3×3 k-mesh and 0.15 eV of Gaussian smearing, from which the energies are extrapolated to none. r²SCAN+rVV10 (cutoff 450 eV) chose the structures. RPBE (420 eV) and PBEsol (420 eV) relaxed those again wherever they give a value, with no wider search. All are on r²SCAN+rVV10's lattice. In the DFT code each final energy had a search for lower electronic states with collinear spins, which doesn't try every magnetic order. There is no spin–orbit, zero-point or thermal term, and no vibrations were calculated. The free atom is in each method's lowest state, which needn't be the real atom's.", "search": "The learned potentials PET-MAD-S v1.6.0 and PET-OMat-S v1.0.0 (with D3) and a third one relaxed 450 random, grown and altered starts, and any that split or came within 4.3 Å of its periodic image was dropped. r²SCAN+rVV10 at 450 eV on a 2×2 k-mesh shifted off Γ began to relax 19 of their low structures, and went on with 7, of which 4 had the full settings. A potential also chose some of the relaxations' steps, but every structure here ends on DFT's own forces (at most 0.06 eV/Å, or 0.08 in the other relaxed methods).", "definitions": "A cluster is heaped if an atom sits on top of others, or stands over 1.2 Å above one and clearly further from the slab, so an upright one counts. Any other is called flat, and can be tilted, puckered or even three-dimensional. Either may be a saddle. One under which a bond of the slab has parted counts apart, as reacted. Reactions, alloying and defects weren't searched for. But for their difference, the energies are of the lower of flat and heaped, and a positive binding is a gain.", "known_errors": "This method missed our own marks against measurements. In r²SCAN+rVV10, dimers' binding on metals had a median error of 47% (0.09 eV; always guessing the measured median gives 34%), too strong in 6 of 14, with the right sign in 10 of 11 changes over 0.1 eV. Lone atoms' binding, nearly all on metals, had a median error of 26% (0.53 eV; always guessing the measured median gives 15%), too strong in 21 of 26, with the right sign in 48 of 62 changes over 0.1 eV. Whether the flat cluster of six is the lower gave the observed wetting in 50 of 59 pairs, and wrongly said 'wets' in 9 and 'does not wet' in 0, while guessing that metals alone are wetted gets 50. No nitride, silica or passivated face was among these. A search of twice the effort from another seed, on 25 random pairs of this sort, ended over 0.1 eV lower for 8 of 129 structures and as much higher for 1 (by at most 1.2 eV, or 11% of that one's binding against free atoms). It found 6 forms that the first hadn't, and missed 3. With a denser mesh (and a metal one layer thicker) or a wider sheet, the binding per atom of 12 clusters of four against free atoms moved by at most 0.09 eV (2%). Heaped less flat moved by at most 0.11 eV (10% of its mean size), but for one case whose new search missed the lowest heap, by 2.0 eV.", "energies_eV": {"heaped less flat, for the whole cluster (positive if flat is lower)": {"r²SCAN+rVV10": 0.53, "RPBE": 0.39, "PBEsol": 0.65}, "binding per atom, against lone adatoms": {"r²SCAN+rVV10": 0.84, "RPBE": 0.37, "PBEsol": 0.83}, "binding of the last atom, against a lone adatom": {"r²SCAN+rVV10": 1.12, "RPBE": 0.65, "PBEsol": 1.25}, "energy per atom over the bulk metal": {"r²SCAN+rVV10": 0.43, "RPBE": 0.33, "PBEsol": 0.37}, "binding per atom, against free atoms": {"r²SCAN+rVV10": 1.26, "RPBE": 0.42, "PBEsol": 1.21}, "binding against two clusters, of 2 and 2 atoms": {"r²SCAN+rVV10": 1.21, "RPBE": 1.19, "PBEsol": 1.33}}, "agreement_on_the_sign": {"heaped less flat, for the whole cluster (positive if flat is lower)": "all 3 methods agree", "binding per atom, against lone adatoms": "all 3 methods agree"}, "structures_in_r²SCAN+rVV10": {"surface_cell_ang": [[11.02, 0.0], [0.0, 11.02]], "flat": {"shape": "planar", "raised_atoms": 0, "distances_between_neighbours_ang": [2.46, 2.46, 2.56, 2.62, 2.62], "each_atom's_nearest_in_the_slab_ang": ["C 2.58, C 2.61, Ti 2.73, Ti 2.73", "C 2.05", "C 2.49", "C 2.05"], "heights_over_the_clean_slab's_highest_atom_but_H_ang": [2.12, 1.96, 2.27, 1.96], "largest_move_of_a_slab_atom_but_H_ang": 0.12, "bader_charge_e": 0.64, "atoms'_Hirshfeld_moments_muB": [0.0, 0.0, 0.0, 0.0], "moment_of_the_cell_muB": 0.0, "work_function_eV": 4.12, "binding_within_the_cluster_lifted_off_and_frozen_eV": 0.35, "binding_of_that_frozen_cluster_to_the_slab_eV": 4.69, "distance_to_its_periodic_image_ang": 7.8, "atoms_from_its_middle_ang": ["Zn -1.14 0.76 0.04", "Zn -1.14 -1.86 -0.12", "Zn 0.99 -0.66 0.19", "Zn 1.28 1.76 -0.12"], "nearest_slab_atoms_ang": ["C 1.84 2.47 -1.96", "C -1.58 -2.64 -1.96", "C 0.13 -0.09 -2.07", "C -2.42 1.61 -2.02", "Ti -0.33 2.07 -2.22", "Ti -2.04 -0.49 -2.22", "Ti 2.29 0.30 -2.19", "Ti 0.61 -2.23 -2.19", "C 2.69 -1.80 -2.07"]}, "heaped": {"shape": "three-dimensional", "raised_atoms": 1, "distances_between_neighbours_ang": [2.36, 2.36, 2.36, 3.07, 3.09], "each_atom's_nearest_in_the_slab_ang": ["Ti 3.59", "C 2.00", "C 2.10", "C 1.99"], "heights_over_the_clean_slab's_highest_atom_but_H_ang": [3.39, 2.02, 2.1, 2.02], "largest_move_of_a_slab_atom_but_H_ang": 0.07, "bader_charge_e": 0.63, "atoms'_Hirshfeld_moments_muB": [0.0, 0.0, 0.0, 0.0], "moment_of_the_cell_muB": 0.0, "work_function_eV": 4.2, "binding_within_the_cluster_lifted_off_and_frozen_eV": 0.62, "binding_of_that_frozen_cluster_to_the_slab_eV": 3.89, "distance_to_its_periodic_image_ang": 7.4, "atoms_from_its_middle_ang": ["Zn -0.26 -0.06 1.00", "Zn -1.08 1.68 -0.36", "Zn 1.68 0.35 -0.28", "Zn -0.34 -1.98 -0.36"], "nearest_slab_atoms_ang": ["C -0.46 -2.32 -2.32", "C -1.31 1.96 -2.33", "C 1.25 0.25 -2.33", "Ti 3.41 0.68 -2.50", "Ti -0.91 -0.19 -2.52", "Ti 1.71 -1.89 -2.49", "Ti 0.86 2.40 -2.49", "Ti -3.45 1.52 -2.50", "Ti -2.60 -2.73 -2.50", "Ti -0.01 -4.44 -2.49", "Ti -1.72 4.09 -2.49"]}}, "lone_adatom": {"binding_against_the_free_atom_eV": {"r²SCAN+rVV10": 0.42, "RPBE": 0.04, "PBEsol": 0.38}, "in_r²SCAN+rVV10": {"each_atom's_nearest_in_the_slab_ang": ["Ti 2.81"], "heights_over_the_clean_slab's_highest_atom_but_H_ang": [2.73], "largest_move_of_a_slab_atom_but_H_ang": 0.02, "bader_charge_e": 0.02, "atoms'_Hirshfeld_moments_muB": [0.0], "moment_of_the_cell_muB": 0.0, "work_function_eV": 4.38}}, "free_atom's_unpaired_electrons": {"r²SCAN+rVV10": 0.0, "RPBE": 0.0, "PBEsol": 0.0}, "bulk_metal_cohesive_energy_eV": {"r²SCAN+rVV10": 1.69, "RPBE": 0.74, "PBEsol": 1.58}, "clean_slab_in_r²SCAN+rVV10": {"work_function_eV": 4.5}, "other_runs": "Those of the lone adatom, the clean slab and the other references are in this pair's record of two atoms, and each smaller cluster's in its own.", "run_times": ["relaxations with a learned potential, and not DFT, 5 runs (108 atoms): 1 to 10 s each on one shared H100.", "search for a cluster's structures on the learned potential PET-MAD-S v1.6.0 (108 atoms): 848 s on 8 vCPUs (AMD EPYC).", "search for a cluster's structures on the learned potential PET-OMat-S v1.0.0 (108 atoms): 232 s on 8 vCPUs (Intel Xeon).", "r²SCAN+rVV10 points of a first look at a cluster, in the DFT code, 7 runs (108 atoms): 10 to 12 s each on one H100.", "r²SCAN+rVV10 points of a first look at a cluster (first steps chosen on PET-MAD-S v1.6.0, corrected to them), in the DFT code, 4 runs (108 atoms): 18 to 21 s each on one H100.", "r²SCAN+rVV10 points of a first look at a cluster (first steps chosen on PET-OMat-S v1.0.0, corrected to them), in the DFT code, 8 runs (108 atoms): 17 to 21 s each on one H100.", "r²SCAN+rVV10 points that relax a cluster, with the search for lower states (first steps chosen on PET-OMat-S v1.0.0, corrected to them), in the DFT code, 2 runs (108 atoms): 46 to 51 s each on one H100.", "r²SCAN+rVV10 points that relax a cluster, with the search for lower states, in the DFT code, 2 runs (108 atoms): 35 s each on one H100.", "RPBE points that relax a cluster, with the search for lower states (first steps chosen on PET-OMat-S v1.0.0, corrected to them), in the DFT code (108 atoms): 57 s on one H100.", "PBEsol points that relax a cluster, with the search for lower states (first steps chosen on PET-OMat-S v1.0.0, corrected to them), in the DFT code (108 atoms): 28 s on one H100.", "r²SCAN+rVV10 single points of a cluster lifted off its slab, with the search for lower states, in the DFT code, 2 runs (4 atoms): 9 s each on one H100.", "RPBE points that relax a cluster, with the search for lower states, in the DFT code (108 atoms): 27 s on one H100.", "PBEsol points that relax a cluster, with the search for lower states, in the DFT code (108 atoms): 23 s on one H100."]}